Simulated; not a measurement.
{"reaction": "CH3C(O)OH + Si(NH2)(OSiH3)3 → NH3 + Si(OSiH3)3(OC(O)(CH3))", "site": "Si(NH2)(OSiH3)3 stands for an amino group on oxide. The surface is silicon oxynitride.", "what": "Exchange. It breaks H–O and Si–N, and makes H–N and Si–O.", "about": "In area-selective deposition, unwanted growth often starts at a few sites or flaws of the surface that should stay bare. This is one first reaction at such a site, of a precursor, a fragment of one, an inhibitor, a co-reactant or a by-product. The second reactant is a small molecule that stands for one site of a surface, and its other groups only cap the bonds that would go on into the solid. It's free in the gas, so it lacks the solid's stiffness, crowding and neighbouring sites, and a cap that bends round and binds can set a value or a trend. Each molecule is taken as a monomer, though some dimerise, as many of Al's do. The entropies and rates are those of two free molecules, so they don't give a chance of sticking to a surface. The reaction was listed by rule, so the same pair may react faster in another way, and its molecules may never have been made. A complex may be held by a cap, and needn't be the lowest. Formulas show which atoms were joined at the start, and no multiple bonds.", "method": {"program": "PySCF 2.15.1, in Gaussian basis sets with density fitting. Elements beyond Kr have scalar-relativistic core potentials, and lighter ones no relativity.", "search": "The learned potential OrbMol-v2 searched each molecule's shapes, conformers and spins. It sought the path from random guesses with the bonds half made, and by drawing the free molecules together, and followed each saddle down on both sides. Isomers of one complex are taken to interconvert freely.", "structures": "The lowest few forms of each molecule and the lowest path's saddles were relaxed in ωB97X-D3(BJ), in def2-TZVP with def2-SVP on C and H. So were that path's intermediates, and the reactants' complex and the deepest one where the potential binds them by over 34 kJ/mol, in one whole spin. That functional also gave the harmonic vibrations (by finite differences), the dipoles, the Mayer bond orders and the Hirshfeld charges, whose free atoms are spherical, spin-restricted Hartree–Fock ones.", "energies": "Single points on those structures in def2-TZVPD, with no counterpoise correction. ωB97M-V is the main method, and each molecule has the spin that is lowest in it. Open shells are unrestricted, and so is a singlet saddle, pair's complex or molecule with a partly filled d shell, where ωB97X-D3(BJ) finds that lower. Those states were tested for stability only in that functional, from which the others start. The d⁰ molecules of Cr, Ru and Os were tested too, unless a doubt says otherwise, but are taken as open shells only where all four functionals prefer that by 8 kJ/mol or more, since exact exchange favours it. Other singlet molecules are restricted and untested. r²SCAN has no exact exchange, and usually puts barriers too low. Spin–orbit coupling is left out, but for the levels of free O, OH and halogen atoms, which are from separate first-order PBE0 runs in our DFT code.", "thermal_terms": "Ideal gases at 1 bar, of rigid rotors with unscaled harmonic vibrations, each in one conformer. The entropy of modes under about 100 cm⁻¹ is damped by Grimme's formula. All the methods share these terms.", "rates": "Transition-state theory from the free reactants over each saddle, with Eckart's tunnelling. That is in series with their meeting, as hard spheres 5 Å across, and with the products' parting, by detailed balance with such a meeting (or for a single product, with its falling apart at kT/h). They're forward rates, in the limit of high pressure, with any complex in a steady state. An error of 10 kJ/mol changes one eightfold at 300 °C. The shared entropies' error can be tenfold too, and isn't in the spread."}, "known_errors": ["Against measurements on small molecules, ωB97M-V missed three of our five marks. Its reaction enthalpies are off by 7 kJ/mol on average (8%) in 27 cases with no transition metal, which passed, and by 20 (24%) in 14 with one, which missed. Its 16 rates of abstraction are off threefold on average, which passed. Its 12 other rates are off twentyfold, and their changes between like cases by 106%, which missed. The worst are its only two of transition metals: Ti(NMe2)4 with NH3 is ten million times too slow, for no known reason, and Fe(CO)4 with H2, which changes spin, 20,000 times too fast. Its 20 activation energies are off by 7 kJ/mol (42%), which missed. In that order CCSD(T), which lacks that Ti case, is off by 6%, 16%, elevenfold, eightfold and 21%. Four more cases have no calculated rate. Nearly all the rates are of silanes and germanes, and none is of Mo, W, Ru, Rh or Ir, nor of an exchange between centres, a silylation, an addition to an oxo or a transfer of O.", "In 47 random cases with a rate, most of them small, a separate search from other random starts gave one over ten times higher in 1 (2%), by 300,000 times, and over ten times lower in 2.", "DFT refines only the potential's lowest saddle for a stage, unless that fails. ", "No site's model was checked against a measurement on a surface. So a small difference between two sites may be chance."], "molecules": {"CH3C(O)OH": {"spin": "singlet", "reacting_bonds": ["H–O 0.97 Å, order 0.95"], "dipole_D": 1.77, "symmetry_number": 1}, "Si(NH2)(OSiH3)3": {"spin": "singlet", "reacting_bonds": ["Si–N 1.70 Å, order 1.31"], "charges_e": ["Si +0.58"], "dipole_D": 1.16, "symmetry_number": 1}, "NH3": {"spin": "singlet", "reacting_bonds": ["H–N 1.01 Å, order 1.00"], "dipole_D": 1.7, "symmetry_number": 3}, "Si(OSiH3)3(OC(O)(CH3))": {"spin": "singlet", "reacting_bonds": ["Si–O 1.68 Å, order 1.03; summed over that group's 2 donor atoms, 1.11"], "charges_e": ["Si +0.62"], "dipole_D": 1.88, "symmetry_number": 1}}, "reaction_enthalpy_at_298_K_kJ_mol": {"ωB97M-V": -46.1, "PW6B95-D3(BJ)": -47.7, "PBE0-D3(BJ)": -39.5, "r²SCAN-D4": -45.5, "range": "8.2 kJ/mol, 18% of their mean size", "signs": "agree"}, "of_which_zero_point_kJ_mol": -1.1, "reaction_entropy_at_298_K_J_mol_K": -46.2, "ωB97M-V_reaction_free_energy_at_1_bar_kJ_mol": {"100 °C": -28.8, "200 °C": -24.3, "300 °C": -19.8, "400 °C": -15.2}, "paths": [{"whole_spin": "singlet", "tries": 248, "path": "The lowest found. A lower one may exist.", "stages": [{"saddle_between": "the reactants' complex and the products' complex, by descents on the potential, whose saddle is like this one", "imaginary_mode_cm-1": "147i", "enthalpy_over_the_free_reactants_at_298_K_kJ_mol": {"ωB97M-V": -16.2, "PW6B95-D3(BJ)": -15.1, "PBE0-D3(BJ)": -21.6, "r²SCAN-D4": -26.3, "range": "11.2 kJ/mol, 57% of their mean size", "signs": "agree"}, "of_which_zero_point_kJ_mol": 5.1, "entropy_at_298_K_J_mol_K": -222.6, "parting": ["H–O 1.36 Å, order 0.39", "Si–N 1.82 Å, order 0.92"], "forming": ["H–N 1.16 Å, order 0.67", "Si–O 2.39 Å, order 0.21"], "charge_on_the_first_reactants_atoms_e": -0.13, "structure_Å": "C 0.00 0.00 0.00; H 0.75 -0.39 -0.71; H 0.24 -0.41 0.99; H -1.00 -0.31 -0.32; C 0.13 1.50 0.03; O 1.17 2.00 0.55; O -0.79 2.21 -0.47; H -0.37 3.48 -0.20; N 0.11 4.48 0.15; H -0.41 4.81 0.96; H 0.03 5.20 -0.56; Si 1.86 4.29 0.60; O 2.76 3.74 -0.61; Si 3.25 2.30 -1.25; H 4.33 2.65 -2.21; H 3.81 1.39 -0.22; H 2.16 1.65 -2.01; O 2.20 5.90 0.65; Si 3.37 6.73 1.46; H 2.91 7.04 2.84; H 4.62 5.94 1.52; H 3.61 8.00 0.73; O 2.12 3.83 2.13; Si 2.13 2.45 3.05; H 3.04 1.42 2.51; H 2.64 2.89 4.37; H 0.76 1.92 3.25"}], "lowest_complexes_found": [{"what": "the reactants' complex", "enthalpy_over_the_free_reactants_at_298_K_kJ_mol": {"ωB97M-V": -45.8, "PW6B95-D3(BJ)": -44.6, "PBE0-D3(BJ)": -46.7, "r²SCAN-D4": -48.3, "range": "3.7 kJ/mol, 8% of their mean size", "signs": "agree"}, "entropy_at_298_K_J_mol_K": -184.8, "parting": ["H–O 1.00 Å, order 0.89", "Si–N 1.74 Å, order 1.13"], "forming": ["H–N 1.77 Å, order 0.13", "Si–O 3.26 Å, order 0.04"], "charge_on_the_first_reactants_atoms_e": 0.01}]}], "rates": {"°C": [100, 200, 300, 400], "log10_rate_constant_cm3_per_molecule_and_s": {"ωB97M-V": [-15.8, -16.1, -16.2, -16.3], "PW6B95-D3(BJ)": [-15.9, -16.2, -16.3, -16.4], "PBE0-D3(BJ)": [-15.0, -15.5, -15.8, -15.9], "r²SCAN-D4": [-14.4, -15.0, -15.3, -15.6], "range": [1.5, 1.2, 1.0, 0.8]}, "ωB97M-V_log10_chance_per_collision": [-6.3, -6.6, -6.9, -7.0], "ωB97M-V_limited_at_300_°C_by": "a saddle", "ωB97M-V_tunnelling_factor_at_the_highest_saddle": [1.0, 1.0, 1.0, 1.0]}, "doubts": ["Some of these results are doubtful; see the notes after them."], "notes_on_the_results": {"doubts": ["Its highest saddle lies below the free reactants in electronic energy, where transition-state theory overstates the rate. No barrier was sought on the way into the complex before it."]}, "run_times": ["search over shapes, conformers and spins, with the learned potential OrbMol-v2, 4 runs (4 to 23 atoms): 12 to 189 s each on 4 vCPUs (AMD EPYC, Intel Xeon).", "ωB97X-D3(BJ) relaxations and vibrations, and single points in four functionals, in PySCF, 2 runs (4 to 8 atoms): 16 to 142 s each on 4 vCPUs (AMD EPYC).", "ωB97X-D3(BJ) relaxations and vibrations, and single points in four functionals, in PySCF, 2 runs (19 to 23 atoms): 1,183 to 3,399 s each on 16 vCPUs (AMD EPYC).", "search for a reaction's path, with the learned potential OrbMol-v2, 2 runs (27 atoms): 749 to 1,586 s each on 16 vCPUs (AMD EPYC, Intel Xeon).", "ωB97X-D3(BJ) saddle search and vibrations, and single points in four functionals, in PySCF (27 atoms): 2,512 s on 32 vCPUs (Intel Xeon).", "ωB97X-D3(BJ) relaxation of a complex, its vibrations, and single points in four functionals, in PySCF (27 atoms): 2,865 s on 32 vCPUs (AMD EPYC)."]}